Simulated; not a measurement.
{"formula": "Pa2RhC2", "space_group": "I4/mmm", "property": "electric field gradients and quadrupole couplings", "method": {"name": "r²SCAN", "program": "dft", "known_error": "In our tests on 74 crystals, 83 quadrupole couplings of various elements lay typically 10% from the measured ones, and within 25% four times in five, though small ones can be far off."}, "notes": ["The gradients are for atoms at rest. Vzz is the tensor's principal value of largest size.", "Spin–orbit coupling is left out, which can move the gradients at and beside Pa. In our tests it moved some heavy elements' by next to nothing, and Bi's in Bi₂Se₃ by over half.", "The remaining notes are on the crystal's structure and ground state.", "Few compounds of Pa have been made, so a missing competing phase is likelier than usual.", "DFT can miss strong correlation in the 5f bands of protactinium, so the real states at the Fermi level may be quite different."], "caution": "Some of these results are doubtful; see the notes after them.", "structure": {"cell": {"a": 3.536, "c": 12.66}, "sites": [["Pa", "4e", 0, 0, 0.353], ["Rh", "2a", 0, 0, 0], ["C", "4e", 0, 0, 0.1699]], "relaxed_in": "r²SCAN", "starting_structure": "a guess, made by putting other elements into another crystal's structure, and relaxing or resizing it with learned potentials"}, "values": {"sites": {"Pa": {"Vzz_1e21_V_per_m2": null}, "Rh": {"Vzz_1e21_V_per_m2": -18.2, "asymmetry": 0.0}, "C": {"Vzz_1e21_V_per_m2": 0.42, "asymmetry": 0.0, "Vzz_axis": "along c (along its bonds to Pa and Rh)"}}}, "ground_state": {"method": "r²SCAN", "program": "dft", "energy_above_hull_meV_per_atom": 0, "magnetic_order": "none"}, "notes_on_the_results": {"notes": ["In 10²¹ V/m², Vzz comes out as +20.8 (asymmetry 0.00) at Pa. That isn't given as a value, since the f shell may be partly filled, and this calculation can't be relied on for which of its orbitals are filled.", "By Löwdin's projections, C's p orbital along the axis of Vzz holds 1.05 electrons, and the two across it 1.06 each on average. These counts move charge from anions to cations, so they compare only between sites with like neighbours, and to about 0.03 electron. In our tests an imbalance of under 0.2 electron followed the gradient poorly.", "At Rh, a coarser mesh of k-points may change the gradient by up to a quarter, or by 0.04 × 10²¹ V/m² where it is small."]}, "run_times": {"this_property": ["r²SCAN single point with electric field gradients (5 atoms, 6,561 k-points): 30 s on 16 vCPUs (Intel Xeon).", "r²SCAN single point with electric field gradients (5 atoms, 2,352 k-points): 46 s on 4 vCPUs (Intel Xeon).", "r²SCAN single point (5 atoms, 1,125 k-points): 23 s on 4 vCPUs (Intel Xeon).", "Together these used 13 vCPU-minutes."]}}